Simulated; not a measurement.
{"film": "amorphous In–Zn oxide (In:Zn = 1:5)", "defect": "a doubly ionised oxygen vacancy", "series": "Oxygen vacancies in whole cells of amorphous In–Ga–Zn oxides, from film to film", "method": "Plane-wave PAW DFT in our DFT code, at the one k-point (¼, ¼, ¼) and at the film's own fixed lattice. r²SCAN found the structures, with the middle of a smooth cutoff at 330 eV in the searches and then at 540 eV. HSE06, DD-PBE0 and HISS are single points at those structures, at 510 eV. DD-PBE0 has 1/ε∞ = 0.253 of exact exchange, by the film's calculated ε∞, and HISS is a double range-separated hybrid. An even number of electrons was relaxed without spin, and then tested for a lower magnetic state in r²SCAN, but not in the hybrids. \"HSE06, relaxed\" has each structure converged again in HSE06. The search alone was at the k-point (½, ½, ½). A site is named by the metals about its O in the perfect film. A vacancy's site is the O's place that is left over when all O are matched to those by the least movement. The vacancy was relaxed at every O, and again with each near O halfway into it. Further starts came from a learned potential, which relaxed nine hard shakes at every O, and annealed the 16 lowest sites for 16 ps at up to 900 K. The neutral vacancy was relaxed at every O and about the lowest ionised forms, with metals drawn together, but had no anneal of its own, which may raise the level. A neutral form counts only if it keeps its electrons, though one that gives them to the conduction band may lie lower. A minimum or a hop wasn't kept if its atoms that move over 0.5 Å (16 or more, for a neutral form) form a chain across the cell, and so join their own images. A glass can relax for good when it's disturbed. So at low or limiting minima the defect was undone and the film relaxed, and any gain of over 0.05 eV was added back there, and at each minimum that is nearer to that film than to the first. That test can miss a gain, so a low site may still owe some of its depth to one. It can also find a gain that a form hadn't taken, which puts that form too high. A vacancy's O was put back in its own place and in other holes, 24 of them for the lowest sites. Hops between those minima were then tried in rounds, the likeliest to carry the flow first, by nudged elastic bands, and each saddle was converged and relaxed down both sides. It gets the lesser of their gains, and lies no lower than either. A converged elastic band also joins its own ends, at its top, and a low one that failed to was run longer, with twice the images. A band can step over a narrow saddle or a gain, or pass through a minimum or a hop that spans the cell, and so may join its ends too low. A minimum's chain across the cell was counted from the first film. But once the search had ended, up to two refused minima of charge +2 were tested further, if they lay over 0.05 eV under the lowest and had no chain as counted from a film that had relaxed for good. Each was kept if it stayed that low after more tests for a gain, and also after allowing for its change against plain vacancies in a cell four times as large. A gain that those tests found was also added back at any kept minimum that is nearer to its film than to every earlier one. The long-range barrier is the top of the lowest way that was found from a site to its own periodic image, over the cell's lowest site, without the zero-point energy. The diffusivity D is that of one defect in equilibrium on the whole periodic network, as the mean of three axes. The search aims at the lowest way in any direction, so D is often that of one channel, which repeats from cell to cell. Rates are from harmonic transition-state theory with quantum modes and no thermal expansion, times Skodje and Truhlar's tunnelling factor for a parabolic barrier. A prefactor is one saddle's rate divided by exp(−barrier/kT), so it includes the zero-point energy, which the barrier leaves out. Every method's rate has r²SCAN's prefactor, in which any other mode within 15 cm⁻¹ of zero counts as 15. The modes are the whole cell's, at the search's settings. A site's share of the time includes its vibrations' free energy, and a rate from the lowest site counts only for that site's share. Only the sites and saddles that matter most were converged at 540 eV, and have their own hybrids and modes. The rest keep the search's energies, moved as those moved on average, though a hybrid can reorder them by a few tenths of an eV. A linear fit of ours, of the hybrids' energies to interatomic distances, then picked any further minima of charge +2 that a hybrid might put under the lowest, and up to three of those were converged too. One was passed over if it lay in another relaxed film, or if its own or a neighbour's undoing showed a gain in r²SCAN, or by that fit one of over half its depth in a hybrid. No value is the fit's. It also picked saddles to converge, where their assumed heights made a hybrid's way across seem too low or too high. A step's free energy is never taken as lower than that of either end. Where unconverged minima more than halved D in that way, the weightiest were converged too. A missed hop would make D too low, and a missed deeper site too high. A real film also has rarer and deeper sites than one cell, and other defects that trap, so fewer defects should move more slowly there. A formation energy has the Fermi level at the same method's conduction edge, with the atoms at rest, counts O from ½O₂ and H from ½H₂, and has Kumagai and Oba's correction for a charge's images, as the mean over the cell's converged structures at that charge. The level is the Fermi level at which the lowest forms that were found at the two charges tie, wherever they lie in the cell. It's counted from that edge, so one in the gap is negative. D is the vacancy's, as the net flow of O that it carries, and not a tracer's. D at the edge is for the Fermi level at the conduction edge, if the ionised vacancy freely becomes the cell's lowest neutral one, which is assumed not to move. That one's hops would raise it, and a lower neutral form would lower it. It leaves out the charge +1, and the change in vibrations between those two. In, Ga and Zn count as bonded to O within 2.65, 2.35 and 2.5 Å, and to H within 2.45, 2.2 and 2.25. A bond to O is broken or made if it passes that by 0.15 Å on both sides.", "film's_making": "The film is modelled by 6 cubic, periodic and stoichiometric cells of 150 atoms, with no surface and no hydrogen of their own. A learned potential cooled each from a melt, at 30 K/ps from 1,900 to 700 K, at no pressure. Most compositions were cooled more slowly, but those like this one then tend to crystallise. 2 more of this film's cells were dropped for beginning to crystallise. r²SCAN relaxed the cells to zero pressure, though a cube keeps a shear stress of about 1 GPa, and aged them: it put a vacancy (neutral, and +2) or a proton at each O, or a hydride beside each metal atom, relaxed, undid that and relaxed again, and kept any form that was over 0.04 eV lower with no O–O or metal–metal bond. A wider search can still find lower ones. A sputtered or ALD film isn't made so, and its structure may differ.", "known_errors": "An ionised vacancy's change fills much of so small a cell, so one cell's figures are rough. In six cells of different compositions, r²SCAN's search went on with more starts at every O, about 65% more hops and a longer anneal at 1,000 K. That found a lower way across in three, by 0.10 to 0.32 eV, and moved the barrier by 0.13 eV (root mean square; 9%) and D at 300 °C by 0.9 of a decade. In 12 cells the lowest site and the two weightiest saddles were converged again in a cell eight times as large, in r²SCAN at the lower cutoff and with no new search. The heights of 19 saddles moved by 0.27 eV (root mean square; 19% of the mean barrier), and by up to 0.8, while 5 didn't converge. None of those cells was of lowered density. A minimum that is nearer to several relaxed films than to the first takes the greatest of their gains, which may be too much. At the search's own sites every method takes r²SCAN's gain, which the lowest has in about a third of the cells. Some of a site's depth in a hybrid may be a gain of the film's that r²SCAN lacks. The remaining tests were of single hops in such films. At the full cutoff and with opposite finite differences, 12 hops' r²SCAN prefactors moved by 0.08 of a decade (root mean square; 20%), but the harmonic approximation itself wasn't tested. At the same structures, 31 r²SCAN barriers differed in VASP by 0.05 eV (root mean square; 6%). Against the RPA at the same structures, 36 barriers of defects with H were on average 12% lower in r²SCAN, and 7 to 8% in HSE06 and DD-PBE0, while HISS's scattered by 12%. For 24 of bare vacancies, the root mean square difference was 5% in HSE06 and DD-PBE0, 10% in r²SCAN and 14% in HISS.", "lab_check": "We found no measured barrier or rate that is known to be this defect's, so these values are unchecked. Models of films' anneals and transistors' drift that were built on like calculations have missed their tests against measurements.", "cell": {"name": "cell 4", "atoms": "In12 Zn60 O78", "side_Å": 12.29, "film's_density_g/cm³": 5.92, "defects_per_cm³": "5e+20"}, "search": "586 relaxations and 630 tried hops gave 480 minima and 286 saddles that were kept. Of those, 7 sites and 12 tops were converged at 540 eV and kept, which in r²SCAN at 300 °C have 97% of the defect's time and 61% of the resistance. The main ones are given.", "lowest_sites": [{"site": "O 98 (Zn4)", "film's_change": {"furthest_move": "O by 1.29 Å", "move_over_0.5_Å": "1 O and 2 Zn", "bonds_broken": "2 Zn–O", "bonds_made": "1 Zn–O"}, "over_the_lowest_eV": {"r²SCAN": 0.0, "HSE06": 0.0, "DD-PBE0": 0.0, "HISS": 0.0, "HSE06, relaxed": 0.0}, "share_of_the_defect's_time_in_r²SCAN": {"100 °C": "87%", "400 °C": "51%"}, "notes": ["Here or in a minimum beside it the film itself has relaxed for good, for which 0.07 eV, from the search, was added to every method's energy."]}, {"site": "O 98 (Zn4)", "film's_change": {"furthest_move": "O by 1.38 Å", "move_over_0.5_Å": "3 O and 1 Zn", "bonds_broken": "3 Zn–O", "bonds_made": "2 Zn–O"}, "over_the_lowest_eV": {"r²SCAN": 0.12, "HSE06": 0.12, "DD-PBE0": 0.13, "HISS": 0.14, "HSE06, relaxed": 0.12}, "share_of_the_defect's_time_in_r²SCAN": {"100 °C": "1%", "400 °C": "3%"}, "notes": ["Here or in a minimum beside it the film itself has relaxed for good, for which 0.07 eV, from the search, was added to every method's energy."]}, {"site": "O 98 (Zn4)", "film's_change": {"furthest_move": "O by 1.40 Å", "move_over_0.5_Å": "6 O and 4 Zn", "bonds_broken": "8 Zn–O", "bonds_made": "5 Zn–O"}, "over_the_lowest_eV": {"r²SCAN": 0.14, "HSE06": 0.24, "DD-PBE0": 0.24, "HISS": 0.32, "HSE06, relaxed": 0.24}, "share_of_the_defect's_time_in_r²SCAN": {"100 °C": "9%", "400 °C": "28%"}, "notes": ["Here or in a minimum beside it the film itself has relaxed for good, for which 0.07 eV, from the search, was added to every method's energy."]}], "lowest_way_across_in_r²SCAN": {"steps": 11, "sites": "O 149 (Zn5), O 120 (InZn3), O 98 (Zn4), O 112 (Zn4), O 149 (Zn5)"}, "limiting_steps": [{"step": "the film rearranges about the defect", "top": "a saddle", "sites": ["Zn5"], "O_moves_Å": 0.84, "film's_change": {"furthest_move": "O by 0.84 Å", "move_over_0.5_Å": "1 O and 1 Zn", "bonds_broken": "2 Zn–O", "bonds_made": "1 Zn–O"}, "moving_O's_metals": "Zn at 1.87 Å (4 O), Zn at 1.93 Å (4 O), Zn at 2.04 Å (4 O)", "atoms_within_3.5_Å_of_the_moving_O_xyz": "O 0.00 0.00 0.00; Zn 0.74 -0.93 1.44; Zn 0.94 1.52 -0.73; Zn -1.62 0.92 -0.83; O -0.31 0.93 -2.34; Zn 1.95 -1.11 -1.55; O 0.68 2.59 0.98; O 2.30 -1.71 0.21; Zn -0.93 2.00 1.89; O -1.30 -2.38 -1.18; O -1.98 2.41 0.28; O -0.50 -2.17 2.38; In -0.91 -1.14 -2.93; O 2.12 0.01 2.50; Zn -0.84 -3.16 0.55", "imaginary_wavenumber_cm⁻¹": 79, "over_the_lowest_site_eV": {"r²SCAN": 1.12}, "prefactor_from_r²SCAN's_lowest_site_THz": {"100 °C": 32.0, "200 °C": 32.0, "300 °C": 32.0, "400 °C": 32.0}, "share_of_the_network's_resistance_in_r²SCAN": {"100 °C": "38%", "400 °C": "14%"}}, {"step": "the film rearranges about the defect", "top": "a saddle", "sites": ["Zn5"], "O_moves_Å": 0.36, "film's_change": {"furthest_move": "Zn by 0.70 Å", "move_over_0.5_Å": "1 Zn", "bonds_broken": "1 Zn–O"}, "moving_O's_metals": "Zn at 1.89 Å (4 O), Zn at 1.92 Å (4 O), Zn at 2.08 Å (4 O), Zn at 2.38 Å (4 O)", "imaginary_wavenumber_cm⁻¹": 42, "over_the_lowest_site_eV": {"r²SCAN": 1.05, "HSE06": 1.14, "DD-PBE0": 1.14, "HSE06, relaxed": 1.14}, "prefactor_from_r²SCAN's_lowest_site_THz": {"100 °C": 20.0, "200 °C": 20.0, "300 °C": 20.0, "400 °C": 20.0}, "share_of_the_network's_resistance_in_r²SCAN": {"100 °C": "10%", "400 °C": "7%"}, "sets_the_barrier_in": ["HISS"]}, {"step": "O moves into the vacancy", "top": "a saddle", "sites": ["Zn4", "Zn4"], "O_moves_Å": 2.02, "film's_change": {"furthest_move": "O by 2.02 Å", "move_over_0.5_Å": "3 O and 1 Zn", "bonds_broken": "2 Zn–O", "bonds_made": "2 Zn–O"}, "moving_O's_metals": "Zn at 1.86 Å (4 O), Zn at 1.92 Å (4 O), Zn at 1.92 Å (4 O)", "imaginary_wavenumber_cm⁻¹": 135, "over_the_lowest_site_eV": {"r²SCAN": 1.12, "HSE06": 1.14, "DD-PBE0": 1.14, "HSE06, relaxed": 1.14}, "prefactor_from_r²SCAN's_lowest_site_THz": {"100 °C": 4.6, "200 °C": 5.8, "300 °C": 6.5, "400 °C": 7.1}, "share_of_the_network's_resistance_in_r²SCAN": {"100 °C": "8%", "400 °C": "8%"}}, {"step": "O moves into the vacancy", "top": "a saddle", "sites": ["Zn4", "Zn5"], "O_moves_Å": 1.11, "film's_change": {"furthest_move": "O by 1.58 Å", "move_over_0.5_Å": "7 O and 5 Zn", "bonds_broken": "2 In–O and 6 Zn–O", "bonds_made": "3 In–O and 8 Zn–O"}, "moving_O's_metals": "Zn at 1.85 Å (4 O), Zn at 1.91 Å (4 O), Zn at 1.94 Å (4 O)", "imaginary_wavenumber_cm⁻¹": 97, "over_the_lowest_site_eV": {"r²SCAN": 1.14, "HSE06": 1.17, "DD-PBE0": 1.16, "HSE06, relaxed": 1.17}, "prefactor_from_r²SCAN's_lowest_site_THz": {"100 °C": 9.5, "200 °C": 12.0, "300 °C": 13.0, "400 °C": 14.0}, "share_of_the_network's_resistance_in_r²SCAN": {"100 °C": "0%", "400 °C": "1%"}, "sets_the_barrier_in": ["r²SCAN", "HSE06", "DD-PBE0", "HSE06, relaxed"]}], "long-range_barrier_eV": {"r²SCAN": 1.14, "HSE06": 1.17, "DD-PBE0": 1.16, "HISS": 1.22, "HSE06, relaxed": 1.17}, "its_range_across_methods": {"eV": 0.08, "percent_of_their_mean": 7}, "that_barrier_plus_the_lowest_site's_formation_energy_eV": {"r²SCAN": 2.67, "HSE06": 2.88, "DD-PBE0": 3.52, "HISS": 3.83, "HSE06, relaxed": 2.94}, "plainly_relaxed_vacancies_over_the_lowest_site_in_r²SCAN_eV": {"least": 0.0, "median": 1.48}, "level_(+2/0)_between_the_lowest_forms,_from_the_conduction_edge_eV": {"r²SCAN": 0.73, "HSE06": 0.51, "DD-PBE0": 0.2, "HISS": 0.24, "HSE06, relaxed": 0.49}, "diffusivity": {"100 °C": {"log10_of_D_in_cm²/s": {"r²SCAN": -16.2, "HSE06": -17.2, "DD-PBE0": -17.2, "HISS": -17.5, "HSE06, relaxed": -17.1}, "range_in_decades": 1.3, "log10_of_D_at_the_edge": "the same"}, "200 °C": {"log10_of_D_in_cm²/s": {"r²SCAN": -13.0, "HSE06": -13.7, "DD-PBE0": -13.7, "HISS": -14.0, "HSE06, relaxed": -13.7}, "range_in_decades": 0.9, "log10_of_D_at_the_edge": "the same"}, "300 °C": {"log10_of_D_in_cm²/s": {"r²SCAN": -11.0, "HSE06": -11.5, "DD-PBE0": -11.5, "HISS": -11.7, "HSE06, relaxed": -11.5}, "range_in_decades": 0.7, "log10_of_D_at_the_edge": "the same"}, "400 °C": {"log10_of_D_in_cm²/s": {"r²SCAN": -9.6, "HSE06": -10.0, "DD-PBE0": -10.0, "HISS": -10.1, "HSE06, relaxed": -10.0}, "range_in_decades": 0.5, "log10_of_D_at_the_edge": "the same"}}, "Arrhenius_fit_of_D": {"activation_energy_eV": {"r²SCAN": 1.1, "HSE06": 1.2, "DD-PBE0": 1.2, "HISS": 1.23, "HSE06, relaxed": 1.19}, "log10_of_D0_in_cm²/s": {"r²SCAN": -1.4, "HSE06": -1.0, "DD-PBE0": -1.0, "HISS": -0.9, "HSE06, relaxed": -1.0}}, "notes": ["The defect was undone at 71 minima of charge +2, and gains of up to 0.60 eV were added back at 25 of all 480.", "In r²SCAN the level rests on a shallow neutral vacancy, whose electrons the band would probably take in a larger cell."], "run_times": ["rough r²SCAN relaxations of a search, in our DFT code, 263 runs (150 atoms): 7 to 36 s each on one H200.", "rough r²SCAN searches for saddles, from guesses or nudged elastic bands, with their descents, in our DFT code, 210 runs (149 atoms): 24 to 122 s each on one H200.", "rough r²SCAN nudged elastic bands with twice the images, and their saddles and descents, in our DFT code (149 atoms): 45 s on one H200.", "r²SCAN relaxation and single point, in our DFT code, 8 runs (149 atoms): 11 to 18 s each on one H200.", "single points in HSE06, DD-PBE0, HISS, with the search for lower states, in our DFT code, 16 runs (149 atoms): 32 to 53 s each on one H200.", "HSE06 relaxation and single point, in our DFT code, 8 runs (149 atoms): 17 to 27 s each on one H200.", "the whole cell's rough r²SCAN force constants, by finite differences, in our DFT code, 15 runs (149 atoms): 89 to 110 s each on one H200.", "r²SCAN saddle search and single point, in our DFT code, 8 runs (149 atoms): 11 to 14 s each on one H200.", "HSE06 saddle search and single point, in our DFT code, 8 runs (149 atoms): 20 to 24 s each on one H200.", "the molecule O₂ in each method, in our DFT code (2 atoms): 44 s on one H200.", "r²SCAN saddle search and single point, in our DFT code, 2 runs (149 atoms): 464 to 555 s each on 8 vCPUs (Intel Xeon).", "single points in HSE06, DD-PBE0, HISS, with the search for lower states, in our DFT code, 2 runs (149 atoms): 40 to 46 s each on one H100.", "HSE06 saddle search and single point, in our DFT code, 2 runs (149 atoms): 27 to 33 s each on one H100.", "the whole cell's rough r²SCAN force constants, by finite differences, in our DFT code, 2 runs (149 atoms): 105 to 116 s each on one H100."]}